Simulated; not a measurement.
{"series": "Zr at the Σ5 (001) twist boundary of fcc metals", "what_changes": "the host", "about": "These values are gathered from the members' own records, and the series may have further members that aren't given here. A pair of members is compared in the methods that have both. The methods disagree on it if two put it in opposite orders, each by more than any stated margin, and it's otherwise too close to tell if one is within that margin. Signs are counted likewise. A percentage is null where the mean size is within the margin. Agreement between methods doesn't show that they're right.", "quantities": [{"quantity": "segregation energy, in eV: the guest's lowest form at the boundary less its lowest in the bulk, so negative where it's bound", "methods_and_checks": ["r²SCAN relaxations, from a learned potential's search, with the other methods as single points on those structures, scaled to their own lattices. They're at 0 K, with one guest in a small periodic cell. In our tests on 14 cases in metals, twice the area moved the lowest segregation energy by 0.04 eV on average (6% of the mean size, and at most 0.20 eV), and the change in the work of separation by 0.05 eV on average (5% of the mean size, and at most 0.39 eV). Harder searches on other potentials found a form over 0.05 eV lower, in the bulk or at the boundary, in none of 40 random cases, and on the faces in 1 of 40. This sort missed its lab check, of segregation energies in metals. Differences between guests' enthalpies in one metal were off by 0.43 eV, or 139% of their measured size. The median of three of our higher-energy boundaries stood for a polycrystal. Ours is the lowest site's energy at 0 K, while a measurement is made hot, and averages over many sites."], "members": [{"member": "Cu", "note": "A form that counts at the boundary moves three or more of the host's atoms by over 0.6 Å in this narrow cell, so its energy may depend on the coverage. In PBEsol, at the boundary, there's no value. Another form or spin state lies over 0.05 eV below r²SCAN's lowest there, in that method.", "r²SCAN": -0.86, "RPBE": -0.71}, {"member": "Rh", "r²SCAN": -0.54, "PBEsol": -0.62, "RPBE": -0.5}], "agreement": {"margin": 0.05, "all methods": {"on_each_member's_sign": {"agree": 2, "disagree": 0}, "on_each_pair's_order": {"agree": 1, "disagree": 0}}, "RPBE against r²SCAN": {"on_each_member's_sign": {"agree": 2, "disagree": 0}, "on_each_pair's_order": {"agree": 1, "disagree": 0}, "mean_difference": 0.095, "mean_absolute_difference_as_percent_of_the_mean_size": 13.6, "mean_absolute_difference_in_changes_between_members_as_percent_of_their_mean_size": 34.4}}}, {"quantity": "change in the ideal work of separation, in eV for each guest, when the boundary is parted into two free faces, with the guest in its lowest form on or just under either face", "methods_and_checks": ["r²SCAN relaxations, from a learned potential's search, with the other methods as single points on those structures, scaled to their own lattices. They're at 0 K, with one guest in a small periodic cell. In our tests on 14 cases in metals, twice the area moved the lowest segregation energy by 0.04 eV on average (6% of the mean size, and at most 0.20 eV), and the change in the work of separation by 0.05 eV on average (5% of the mean size, and at most 0.39 eV). Harder searches on other potentials found a form over 0.05 eV lower, in the bulk or at the boundary, in none of 40 random cases, and on the faces in 1 of 40. This sort passed its lab check, of the sign of a guest's effect on cohesion in metals. Most of those measurements are loose, and the size of the change is unchecked."], "members": [{"member": "Cu", "note": "A form that counts at the boundary moves three or more of the host's atoms by over 0.6 Å in this narrow cell, so its energy may depend on the coverage. In PBEsol, at the boundary, there's no value. Another form or spin state lies over 0.05 eV below r²SCAN's lowest there, in that method.", "r²SCAN": 0.48, "RPBE": 0.54}, {"member": "Rh", "r²SCAN": 0.11, "PBEsol": 0.05, "RPBE": 0.27}], "agreement": {"margin": 0.05, "all methods": {"on_each_member's_sign": {"agree": 1, "disagree": 0, "too_close_to_tell": 1}, "on_each_pair's_order": {"agree": 1, "disagree": 0}}, "RPBE against r²SCAN": {"on_each_member's_sign": {"agree": 2, "disagree": 0}, "on_each_pair's_order": {"agree": 1, "disagree": 0}, "mean_difference": 0.11, "mean_absolute_difference_as_percent_of_the_mean_size": 37.3, "mean_absolute_difference_in_changes_between_members_as_percent_of_their_mean_size": 27.0}}}]}